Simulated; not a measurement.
{"reaction": "TiCl4 + SiH2I2 → TiCl3I + SiH2ClI", "what": "Exchange of ligands in the gas: Cl on Ti changes places with I on the Si of SiH2I2.", "about": "One reaction of two uncharged molecules in the gas. The first is a precursor for atomic layer or chemical vapour deposition, a fragment of one or the product of its earlier exchanges, and the other a co-reactant, etchant, by-product or radical that it may meet. Such reactions run where doses overlap, and are only analogues of those on a surface. The reaction was listed by rule, so the same pair may react faster in another way, and its molecules may never have been made. Each is taken as a monomer, though some, such as BH3 and many of Al's, dimerise. Formulas show which atoms are joined, and no multiple bonds.", "method": {"program": "PySCF 2.15.1, in Gaussian basis sets with density fitting. Elements beyond Kr have scalar-relativistic core potentials, and lighter ones no relativity.", "search": "The learned potential OrbMol-v2 searched each molecule's shapes, conformers and spins. It sought the path from random guesses with the bonds half made, and by drawing the free molecules together, and followed each saddle down on both sides. Isomers of one complex are taken to interconvert freely.", "structures": "The lowest few forms of each molecule and the lowest path's saddles were relaxed in ωB97X-D3(BJ), in def2-TZVP with def2-SVP on C and H. So were that path's intermediates, and the reactants' complex and the deepest one where the potential binds them by over 34 kJ/mol, in one whole spin. That functional also gave the harmonic vibrations (by finite differences), the dipoles, the Mayer bond orders and the Hirshfeld charges, whose free atoms are spherical, spin-restricted Hartree–Fock ones.", "energies": "Single points on those structures in def2-TZVPD, with no counterpoise correction. ωB97M-V is the main method, and each molecule has the spin that is lowest in it. Open shells are unrestricted, and so is a singlet saddle, pair's complex or molecule with a partly filled d shell, where ωB97X-D3(BJ) finds that lower. Those states were tested for stability only in that functional, from which the others start. The d⁰ molecules of Cr, Ru and Os were tested too, unless a doubt says otherwise, but are taken as open shells only where all four functionals prefer that by 8 kJ/mol or more, since exact exchange favours it. Other singlet molecules are restricted and untested. r²SCAN has no exact exchange, and usually puts barriers too low. Spin–orbit coupling is left out, but for the levels of free O, OH and halogen atoms, which are from separate first-order PBE0 runs in our DFT code.", "CCSD(T)": "On restricted Hartree–Fock orbitals with a frozen core, in def2-TZVPP, plus MP2's change on going to def2-QZVPP. It isn't extrapolated to a complete basis. Transition metals' outer s and p shells, and the d shells of Ga to Br and In to I, are correlated in these valence bases with no counterpoise correction, which overbinds their saddles and complexes (by up to 26 kJ/mol, or 39%, in a few tests in MP2).", "thermal_terms": "Ideal gases at 1 bar, of rigid rotors with unscaled harmonic vibrations, each in one conformer. The entropy of modes under about 100 cm⁻¹ is damped by Grimme's formula. All the methods share these terms.", "rates": "Transition-state theory from the free reactants over each saddle, with Eckart's tunnelling. That is in series with their meeting, as hard spheres 5 Å across, and with the products' parting, by detailed balance with such a meeting (or for a single product, with its falling apart at kT/h). They're forward rates, in the limit of high pressure, with any complex in a steady state. An error of 10 kJ/mol changes one eightfold at 300 °C. The shared entropies' error can be tenfold too, and isn't in the spread."}, "known_errors": ["Against measurements on small molecules, ωB97M-V missed three of our five marks. Its reaction enthalpies are off by 7 kJ/mol on average (8%) in 27 cases with no transition metal, which passed, and by 20 (24%) in 14 with one, which missed. Its 16 rates of abstraction are off threefold on average, which passed. Its 12 other rates are off twentyfold, and their changes between like cases by 106%, which missed. The worst are its only two of transition metals: Ti(NMe2)4 with NH3 is ten million times too slow, for no known reason, and Fe(CO)4 with H2, which changes spin, 20,000 times too fast. Its 20 activation energies are off by 7 kJ/mol (42%), which missed. In that order CCSD(T), which lacks that Ti case, is off by 6%, 16%, elevenfold, eightfold and 21%. Four more cases have no calculated rate. Nearly all the rates are of silanes and germanes, and none is of Mo, W, Ru, Rh or Ir, nor of an exchange between centres, a silylation, an addition to an oxo or a transfer of O.", "In 47 random cases with a rate, most of them small, a separate search from other random starts gave one over ten times higher in 1 (2%), by 300,000 times, and over ten times lower in 2.", "DFT refines only the potential's lowest saddle for a stage, unless that fails. "], "molecules": {"TiCl4": {"spin": "singlet", "reacting_bonds": ["Ti–Cl 2.16 Å, order 1.20"], "dipole_D": 0.0, "symmetry_number": 12}, "SiH2I2": {"spin": "singlet", "reacting_bonds": ["Si–I 2.41 Å, order 1.18"], "charges_e": ["Si +0.24"], "dipole_D": 0.84, "symmetry_number": 2}, "TiCl3I": {"spin": "singlet", "reacting_bonds": ["Ti–I 2.50 Å, order 1.30"], "dipole_D": 0.55, "symmetry_number": 3}, "SiH2ClI": {"spin": "singlet", "reacting_bonds": ["Si–Cl 2.04 Å, order 1.18"], "charges_e": ["Si +0.30"], "dipole_D": 1.06, "symmetry_number": 1}}, "reaction_enthalpy_at_298_K_kJ_mol": {"ωB97M-V": -1.0, "PW6B95-D3(BJ)": -4.3, "PBE0-D3(BJ)": -1.6, "r²SCAN-D4": -3.3, "CCSD(T)": -7.4, "range": "6.4 kJ/mol, of values near zero", "signs": "too near zero to tell"}, "of_which_zero_point_kJ_mol": 0.6, "reaction_entropy_at_298_K_J_mol_K": 16.1, "ωB97M-V_reaction_free_energy_at_1_bar_kJ_mol": {"100 °C": -6.9, "200 °C": -8.3, "300 °C": -9.7, "400 °C": -11.0}, "paths": [{"whole_spin": "singlet", "tries": 216, "path": "The lowest found. A lower one may exist.", "stages": [{"saddle_between": "the reactants' complex and the products' complex, by descents in DFT", "imaginary_mode_cm-1": "116i", "enthalpy_over_the_free_reactants_at_298_K_kJ_mol": {"ωB97M-V": 103.3, "PW6B95-D3(BJ)": 87.0, "PBE0-D3(BJ)": 88.5, "r²SCAN-D4": 97.5, "CCSD(T)": 98.2, "range": "16.3 kJ/mol, 17% of their mean size", "signs": "agree"}, "of_which_zero_point_kJ_mol": 2.9, "entropy_at_298_K_J_mol_K": -169.5, "parting": ["Ti–Cl 2.49 Å, order 0.58", "Si–I 2.71 Å, order 0.64"], "forming": ["Ti–I 2.68 Å, order 0.85", "Si–Cl 2.28 Å, order 0.70"], "charge_on_the_first_reactants_atoms_e": -0.07, "structure_Å": "Ti 0.00 0.00 0.00; Cl 0.13 -2.18 0.01; Cl -2.10 0.23 -0.48; Cl 0.26 2.36 -0.76; Cl 0.45 0.50 2.04; I 2.20 -0.03 -1.51; Si 2.48 2.64 -1.20; H 2.09 4.03 -1.52; H 3.02 2.50 0.16; I 4.32 2.54 -2.83"}]}], "rates": {"°C": [100, 200, 300, 400], "log10_rate_constant_cm3_per_molecule_and_s": {"ωB97M-V": [-29.8, -26.7, -24.6, -23.1], "PW6B95-D3(BJ)": [-27.5, -24.9, -23.1, -21.8], "PBE0-D3(BJ)": [-27.7, -25.0, -23.2, -21.9], "r²SCAN-D4": [-29.0, -26.0, -24.0, -22.6], "CCSD(T)": [-29.1, -26.1, -24.1, -22.7], "range": [2.3, 1.8, 1.5, 1.3]}, "ωB97M-V_log10_chance_per_collision": [-20.1, -17.0, -15.0, -13.5], "ωB97M-V_limited_at_300_°C_by": "a saddle", "ωB97M-V_tunnelling_factor_at_the_highest_saddle": [1.0, 1.0, 1.0, 1.0]}, "run_times": ["search over shapes, conformers and spins, with the learned potential OrbMol-v2, 4 runs (5 atoms): 13 to 20 s each on 4 vCPUs (AMD EPYC, Intel Xeon).", "ωB97X-D3(BJ) relaxations and vibrations, and single points in four functionals, in PySCF, 2 runs (5 atoms): 186 to 190 s each on 8 vCPUs (AMD EPYC).", "ωB97X-D3(BJ) relaxations and vibrations, and single points in four functionals, in PySCF, 2 runs (5 atoms): 95 to 118 s each on 4 vCPUs (AMD EPYC).", "search for a reaction's path, with the learned potential OrbMol-v2, 2 runs (10 atoms): 183 to 586 s each on 16 vCPUs (AMD EPYC).", "ωB97X-D3(BJ) saddle search and vibrations, and single points in four functionals, in PySCF (10 atoms): 2,743 s on 16 vCPUs (Intel Xeon).", "CCSD(T) in a triple-zeta basis, and MP2 in that and a quadruple-zeta one, in PySCF (10 atoms): 5,979 s on 32 vCPUs (AMD EPYC).", "CCSD(T) in a triple-zeta basis, and MP2 in that and a quadruple-zeta one, in PySCF, 3 runs (5 atoms): 122 to 821 s each on 8 vCPUs (AMD EPYC).", "CCSD(T) in a triple-zeta basis, and MP2 in that and a quadruple-zeta one, in PySCF (5 atoms): 82 s on 4 vCPUs (AMD EPYC)."]}